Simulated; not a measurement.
{"formula": "Ac2(CN2)NCl", "space_group": "Cmmm", "property": "orbital make-up of the electronic states", "method": {"name": "r²SCAN, with Löwdin's projections of the states", "program": "our DFT code", "known_error": "In our tests on 61 crystals, our DFT code and VASP agreed within 0.05 eV on a centre and 1 point on a share nine times in ten, but another choice of orbitals often changes a share by 10 to 60% of itself, and typically moves a centre by 0.1 eV, or by 0.3 for an early metal's d and 0.7 for a metal's p."}, "notes": ["Our DFT code projects the states on free atoms' orbitals, made orthogonal by Löwdin's method, and our own script averages over energy, so counts and shares are approximate.", "A shell's centre is the mean energy of the middle 80% of its filled states, over all its element's atoms, and its marks are the means around their 10% and 90% points. Its count includes its share of the bonds, so a formally empty shell has one too.", "What a shell has below the lowest energy that is counted, as in the 2s bands of N, O and F, is left out, so its count can be short.", "Energies are from the valence-band top, and states are counted down to −12 eV. A shell may have gaps between its marks, so its centre is a mean and needn't be a level. Weight in a distant band can pull a mark far out, and the centre too.", "The shares of the highest filled and the lowest empty state are means over any states that are degenerate with them. Those within 0.3 eV can differ, since a flatter band nearby can outweigh that state.", "The rest of the states lies in shells that aren't named, such as most elements' outer s, or in no orbital, as between the atoms. Most metals' empty p shells aren't projected on, so their neighbours' counts and shares take in part of that weight.", "The d shell of Ac is wide enough to take in part of the neighbours' states, so its weight in the filled states can be too high.", "The f shell of Ac is empty in the free atom, so its count is mixed in from other states, and its weight in the filled states depends much on the projection.", "r²SCAN puts the empty f levels of Ac too low, so their share of the lowest empty states can be too high.", "The values leave out spin–orbit coupling.", "The remaining notes are on the crystal's structure and ground state.", "The gap in r²SCAN is typically 20 to 30% too narrow, by our tests."], "values": {"filled_shells": {"Ac 6d": {"electrons_per_atom": 1.4, "centre_eV": -3.12, "lower_mark_eV": -8.2, "upper_mark_eV": -0.9}, "Ac 5f": {"electrons_per_atom": 0.4, "centre_eV": -2.84, "lower_mark_eV": -8.2, "upper_mark_eV": -0.7}, "C 2p": {"electrons_per_atom": 1.9, "centre_eV": -6.07, "lower_mark_eV": -6.4, "upper_mark_eV": -5.5}, "N 2p": {"electrons_per_atom": 3.8, "centre_eV": -3.2, "lower_mark_eV": -6.6, "upper_mark_eV": -0.9}, "Cl 3p": {"electrons_per_atom": 5.4, "centre_eV": -4.2, "lower_mark_eV": -4.9, "upper_mark_eV": -3.6}}, "shares_within_0.3_eV_of_the_valence_band_top_percent": {"N 2p": 75, "Ac 5f": 10, "Ac 6d": 9, "the rest": 5}, "shares_within_0.3_eV_of_the_conduction_band_bottom_percent": {"Ac 6d": 61, "Ac 5f": 11, "N 2p": 9, "C 2p": 2, "Cl 3p": 2, "the rest": 15}, "shares_of_the_highest_filled_state_percent": {"N 2p": 78, "Ac 5f": 11, "Ac 6d": 6, "the rest": 5}, "shares_of_the_lowest_empty_state_percent": {"Ac 6d": 67, "Ac 5f": 9, "N 2p": 6, "C 2p": 5, "Cl 3p": 1, "the rest": 12}}, "structure": {"cell": {"a": 9.962, "b": 13.746, "c": 4.101}, "sites": [["Ac", "4g", 0.2099, 0, 0], ["Ac", "4j", 0, 0.3592, 0.5], ["C", "4e", 0.25, 0.25, 0], ["N", "4h", 0.3436, 0, 0.5], ["N", "8p", 0.1744, 0.3205, 0], ["Cl", "4j", 0, 0.1219, 0.5]], "relaxed_in": "r²SCAN", "starting_structure": "a guess, made by putting other elements into another crystal's structure, and relaxing or resizing it with learned potentials"}, "ground_state": {"method": "r²SCAN", "program": "our DFT code", "energy_above_hull_meV_per_atom": 0, "magnetic_order": "none"}, "run_times": {"this_property": ["Our DFT code, r²SCAN single point with density of states (14 atoms, 54 k-points, 686-point k-mesh for the density of states): 23 s on 16 vCPUs (AMD EPYC)."]}}